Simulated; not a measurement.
{"formula": "Rb3ReO5", "space_group": "P3_121", "property": "Bader charges", "method": {"name": "r²SCAN, with Bader's analysis of the density", "program": "our DFT code", "known_error": "In our tests on over 100 crystals, our DFT code's and VASP's mean charges of an element differed by 0.01 e in the median, and by about 0.3 e at most, in perchlorates, where our DFT code's match a calculation with all the electrons."}, "notes": ["Sites are numbered by element in the order of the structure's list, and are given only where an element's atoms differ by 0.05 e or more.", "A Bader charge is not an oxidation state: in a salt it's usually smaller, and in an alloy it also counts how the atoms share the space.", "Our own script averages the atoms' charges, and gives any maximum of the density on a bond between two like atoms of a non-metal or metalloid to those atoms.", "The values leave out spin–orbit coupling.", "The remaining notes are on the crystal's structure and ground state.", "The gap in r²SCAN is typically 20 to 30% too narrow, by our tests."], "values": {"mean_charges_e": {"Rb": 0.87, "Re": 2.98, "O": -1.12}, "charges_of_unlike_sites_e": {"O1": -1.11, "O2": -1.1, "O3": -1.15}, "mean_basin_volumes_Å3": {"Rb": 25.8, "Re": 10.5, "O": 17.4}}, "structure": {"cell": {"a": 6.324, "c": 15.122}, "sites": [["Rb", "3a", 0.2855, 0, "1/3"], ["Rb", "6c", 0.074, 0.366, 0.9165], ["Re", "3b", 0.3794, 0, "5/6"], ["O", "3b", 0.6637, 0, "5/6"], ["O", "6c", 0.1498, 0.309, 0.2527], ["O", "6c", 0.2379, 0.7144, 0.7681]], "relaxed_in": "r²SCAN", "starting_structure": "a guess, made by putting other elements into another crystal's structure, and relaxing or resizing it with learned potentials"}, "ground_state": {"method": "r²SCAN", "program": "our DFT code", "energy_above_hull_meV_per_atom": 0, "magnetic_order": "none"}, "run_times": {"this_property": ["Our DFT code, r²SCAN single point with Bader charges (27 atoms, 72 k-points): 62 s on 4 vCPUs (Intel Xeon)."]}}